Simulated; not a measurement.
{"property": "nucleation of a metal on a surface: a small cluster, flat against heaped", "metal": "Ta", "atoms": 4, "substrate": "monolayer MoSe₂", "series": ["Ta clusters on monolayer MoSe₂, by the number of atoms", "Clusters of 4 atoms on monolayer MoSe₂, by the metal", "Clusters of 4 Ta atoms, by the substrate"], "slab": "It's one free-standing layer. Its cell has 48 atoms.", "method": "Plane-wave PAW DFT, with a dipole correction, a 2×2 k-mesh and 0.03 eV of Gaussian smearing, from which the energies are extrapolated to none. r²SCAN+rVV10 (cutoff 450 eV) chose the structures. PBEsol (420 eV) and rev-vdW-DF2 (420 eV) relaxed those again wherever they give a value, with no wider search. Each of these has its own lattice constant. HSE06+D3(BJ) (420 eV) gives single points on r²SCAN+rVV10's structures. In the DFT code each final energy had a search for lower electronic states with collinear spins, which doesn't try every magnetic order. There is no spin–orbit, zero-point or thermal term, and no vibrations were calculated. The free atom is in each method's lowest state, which needn't be the real atom's.", "search": "The learned potentials PET-MAD-S v1.6.0 and PET-OMat-S v1.0.0 (with D3) and a third one relaxed 450 random, grown and altered starts, and any that split or came within 4.3 Å of its periodic image was dropped. r²SCAN+rVV10 at 450 eV on a 1×1 k-mesh shifted off Γ began to relax 17 of their low structures, and went on with 4, of which 3 had the full settings. A potential also chose some of the relaxations' steps, but every structure here ends on DFT's own forces (at most 0.06 eV/Å, or 0.08 in the other relaxed methods).", "definitions": "A cluster is heaped if an atom sits on top of others, or stands over 1.2 Å above one and clearly further from the slab, so an upright one counts. Any other is called flat, and can be tilted, puckered or even three-dimensional. Either may be a saddle. One under which a bond of the slab has parted counts apart, as reacted. Reactions, alloying and defects weren't searched for. But for their difference, the energies are of the lower of flat and heaped, and a positive binding is a gain.", "known_errors": "This method missed our own marks against measurements. In r²SCAN+rVV10, dimers' binding on metals had a median error of 47% (0.09 eV; always guessing the measured median gives 34%), too strong in 6 of 14, with the right sign in 10 of 11 changes over 0.1 eV. Lone atoms' binding, nearly all on metals, had a median error of 26% (0.53 eV; always guessing the measured median gives 15%), too strong in 21 of 26, with the right sign in 48 of 62 changes over 0.1 eV. Whether the flat cluster of six is the lower gave the observed wetting in 50 of 59 pairs, and wrongly said 'wets' in 9 and 'does not wet' in 0, while guessing that metals alone are wetted gets 50. No nitride, silica or passivated face was among these. A search of twice the effort from another seed, on 25 random pairs of this sort, ended over 0.1 eV lower for 8 of 129 structures and as much higher for 1 (by at most 1.2 eV, or 11% of that one's binding against free atoms). It found 6 forms that the first hadn't, and missed 3. With a denser mesh (and a metal one layer thicker) or a wider sheet, the binding per atom of 12 clusters of four against free atoms moved by at most 0.09 eV (2%). Heaped less flat moved by at most 0.11 eV (10% of its mean size), but for one case whose new search missed the lowest heap, by 2.0 eV.", "doubts": ["Some of these results are doubtful; see the notes after them."], "note": "Its flat form's atoms differ in height by 0.9 Å, so that form isn't a level layer.", "energies_eV": {"heaped less flat, for the whole cluster (positive if flat is lower)": {"r²SCAN+rVV10": -1.19, "PBEsol": -1.09, "rev-vdW-DF2": -0.88, "HSE06+D3(BJ)": -1.36}, "binding per atom, against lone adatoms": {"r²SCAN+rVV10": 2.5, "HSE06+D3(BJ)": 2.51}, "binding of the last atom, against a lone adatom": {"r²SCAN+rVV10": 3.78}, "energy per atom over the bulk metal": {"r²SCAN+rVV10": 3.3, "PBEsol": 3.23, "rev-vdW-DF2": 3.16}, "binding per atom, against free atoms": {"r²SCAN+rVV10": 5.0, "PBEsol": 5.7, "rev-vdW-DF2": 5.1, "HSE06+D3(BJ)": 5.03}, "binding against two clusters, of 2 and 2 atoms": {"r²SCAN+rVV10": 6.02, "PBEsol": 6.23, "rev-vdW-DF2": 5.78, "HSE06+D3(BJ)": 5.98}}, "agreement_on_the_sign": {"heaped less flat, for the whole cluster (positive if flat is lower)": "all 4 methods agree", "binding per atom, against lone adatoms": "all 4 methods agree"}, "reacted_over_the_lowest_intact_in_r²SCAN+rVV10_eV": -3.75, "structures_in_r²SCAN+rVV10": {"surface_cell_ang": [[13.22, 0.0], [6.61, 11.44]], "flat": {"shape": "planar", "raised_atoms": 0, "distances_between_neighbours_ang": [2.46, 2.46, 2.52, 2.52, 2.72], "each_atom's_nearest_in_the_slab_ang": ["Se 2.59", "Se 2.53", "Se 2.59", "Se 2.55, Se 2.55, Se 2.60"], "heights_over_the_clean_slab's_highest_atom_but_H_ang": [2.58, 2.46, 2.58, 1.66], "largest_move_of_a_slab_atom_but_H_ang": 0.23, "bader_charge_e": 1.61, "atoms'_Hirshfeld_moments_muB": [0.2, 0.2, 0.2, 0.4], "moment_of_the_cell_muB": 2.0, "highest_filled_and_lowest_empty_level_on_the_mesh_from_the_vacuum_eV": [-3.44], "binding_within_the_cluster_lifted_off_and_frozen_eV": 14.42, "binding_of_that_frozen_cluster_to_the_slab_eV": 4.41, "distance_to_its_periodic_image_ang": 10.0, "atoms_from_its_middle_ang": ["Ta 0.65 1.19 0.26", "Ta 1.74 -1.00 0.14", "Ta -0.71 -1.16 0.26", "Ta -1.69 0.97 -0.66"], "nearest_slab_atoms_ang": ["Se 1.62 -0.94 -2.38", "Se -1.65 -1.09 -2.16", "Se 0.12 1.97 -2.16", "Se -3.44 1.98 -2.30", "Mo -1.70 0.98 -3.89"]}, "heaped": {"shape": "three-dimensional", "raised_atoms": 1, "distances_between_neighbours_ang": [2.63, 2.63, 2.64, 2.72, 2.73, 2.73], "each_atom's_nearest_in_the_slab_ang": ["Se 4.19", "Se 2.45, Se 2.45, Se 2.75", "Se 2.45, Se 2.45, Se 2.75", "Se 2.45, Se 2.45, Se 2.75"], "heights_over_the_clean_slab's_highest_atom_but_H_ang": [3.74, 1.64, 1.63, 1.63], "largest_move_of_a_slab_atom_but_H_ang": 0.38, "bader_charge_e": 2.26, "atoms'_Hirshfeld_moments_muB": [0.0, -0.3, 0.2, 0.2], "moment_of_the_cell_muB": 0.0, "highest_filled_and_lowest_empty_level_on_the_mesh_from_the_vacuum_eV": [-3.74, -3.47], "binding_within_the_cluster_lifted_off_and_frozen_eV": 15.16, "binding_of_that_frozen_cluster_to_the_slab_eV": 4.86, "distance_to_its_periodic_image_ang": 10.5, "atoms_from_its_middle_ang": ["Ta -0.01 0.00 1.58", "Ta 1.37 0.79 -0.52", "Ta -1.36 0.78 -0.53", "Ta 0.00 -1.57 -0.53"], "nearest_slab_atoms_ang": ["Se 0.01 2.23 -1.96", "Se 1.94 -1.11 -1.96", "Se -1.94 -1.12 -1.96", "Se 3.31 1.91 -2.13", "Se 0.00 -3.81 -2.13", "Se -3.30 1.91 -2.13", "Mo -1.61 0.93 -3.77", "Mo 0.00 -1.86 -3.77", "Mo 1.61 0.93 -3.77"]}, "reacted": {"shape": "three-dimensional", "distances_between_neighbours_ang": [2.53, 2.54, 2.6, 2.65, 2.74, 2.81], "each_atom's_nearest_in_the_slab_ang": ["Se 2.56, Se 2.88", "Se 2.63, Se 2.67, Se 2.69", "Se 2.61, Se 2.68, Se 2.72"], "heights_over_the_clean_slab's_highest_atom_but_H_ang": [2.1, 1.44, -0.47, 1.64], "slab_bonds_parted": {"Mo–Se": 3}, "largest_move_of_a_slab_atom_but_H_ang": 3.85, "bader_charge_e": 2.91, "atoms'_Hirshfeld_moments_muB": [0.3, 0.2, 0.0, 0.3], "moment_of_the_cell_muB": 2.0, "highest_filled_and_lowest_empty_level_on_the_mesh_from_the_vacuum_eV": [-4.31, -4.03], "distance_to_its_periodic_image_ang": 10.7, "atoms_from_its_middle_ang": ["Ta -1.12 -0.66 0.92", "Ta -0.12 1.57 0.26", "Ta -0.19 -0.48 -1.64", "Ta 1.43 -0.43 0.46"], "nearest_slab_atoms_ang": ["Mo -2.17 -0.71 -3.19", "Mo 1.96 -0.76 -2.96", "Se 0.36 0.54 2.64", "Se -1.75 -2.53 -1.18", "Se -1.80 3.04 -1.21", "Se 3.41 0.30 -1.19", "Se 1.60 3.05 -1.20", "Se 1.64 -2.62 -1.14", "Se -0.05 0.13 -4.36", "Mo -0.10 2.12 -2.85", "Mo -0.04 -3.54 -2.85", "Se -3.46 0.25 -1.29"]}}, "states_in_HSE06+D3(BJ)": {"flat": {"moment_of_the_cell_muB": 2.0, "highest_filled_and_lowest_empty_level_on_the_mesh_from_the_vacuum_eV": [-3.87, -3.14]}, "heaped": {"moment_of_the_cell_muB": -2.0, "highest_filled_and_lowest_empty_level_on_the_mesh_from_the_vacuum_eV": [-3.81, -3.22]}, "clean slab": {"band_edges_from_the_vacuum_on_a_3x3_mesh_through_Gamma_eV": [-5.72, -3.81]}, "D3's_part_of_heaped_less_flat_which_can_jump_with_coordination_eV": -0.11}, "lone_adatom": {"binding_against_the_free_atom_eV": {"r²SCAN+rVV10": 2.5, "HSE06+D3(BJ)": 2.52}, "in_r²SCAN+rVV10": {"each_atom's_nearest_in_the_slab_ang": ["Se 2.49, Se 2.49, Se 2.49"], "heights_over_the_clean_slab's_highest_atom_but_H_ang": [1.56], "largest_move_of_a_slab_atom_but_H_ang": 0.14, "bader_charge_e": 0.85, "atoms'_Hirshfeld_moments_muB": [2.7], "moment_of_the_cell_muB": 5.0, "highest_filled_and_lowest_empty_level_on_the_mesh_from_the_vacuum_eV": [-4.44, -3.81]}}, "free_atom's_unpaired_electrons": {"r²SCAN+rVV10": 3.0, "PBEsol": 3.0, "rev-vdW-DF2": 3.0, "HSE06+D3(BJ)": 3.0}, "bulk_metal_cohesive_energy_eV": {"r²SCAN+rVV10": 8.31, "PBEsol": 8.93, "rev-vdW-DF2": 8.26}, "clean_slab_in_r²SCAN+rVV10": {"band_edges_from_the_vacuum_on_a_3x3_mesh_through_Gamma_eV": [-5.58, -4.01]}, "other_runs": "Those of the lone adatom, the clean slab and the other references are in this pair's record of two atoms, and each smaller cluster's in its own.", "notes_on_the_results": {"doubts": ["With 1, 2, 3 and 4 Ta a reacted structure lies lower in r²SCAN+rVV10, so the intact ones that the energies use are only metastable.", "The program questioned the state or energy of the heaped cluster in PBEsol (unconfirmed_state) and the heaped cluster in HSE06+D3(BJ) (unconfirmed_state)."]}, "run_times": ["relaxations with a learned potential, and not DFT, 5 runs (52 atoms): 1 to 19 s each on one shared H100.", "search for a cluster's structures on the learned potential PET-MAD-S v1.6.0 (52 atoms): 280 s on 8 vCPUs (AMD EPYC).", "search for a cluster's structures on the learned potential PET-OMat-S v1.0.0 (52 atoms): 256 s on 8 vCPUs (AMD EPYC).", "r²SCAN+rVV10 points of a first look at a cluster, in the DFT code, 11 runs (52 atoms): 213 to 990 s each on 8 vCPUs (AMD EPYC, AMD EPYC 9755, Intel Xeon).", "r²SCAN+rVV10 points of a first look at a cluster (first steps chosen on PET-OMat-S v1.0.0, corrected to them), in the DFT code, 4 runs (52 atoms): 464 to 645 s each on 8 vCPUs (AMD EPYC, AMD EPYC 9755).", "r²SCAN+rVV10 points of a first look at a cluster (first steps chosen on PET-MAD-S v1.6.0, corrected to them), in the DFT code, 2 runs (52 atoms): 214 to 879 s each on 8 vCPUs (AMD EPYC, Intel Xeon).", "r²SCAN+rVV10 points that relax a cluster, in the DFT code, 3 runs (52 atoms): 335 to 446 s each on 8 vCPUs (AMD EPYC, Intel Xeon).", "r²SCAN+rVV10 points that relax a cluster (first steps chosen on PET-OMat-S v1.0.0, corrected to them), in the DFT code (52 atoms): 1,049 s on 8 vCPUs (Intel Xeon).", "r²SCAN+rVV10 points that relax a cluster, with the search for lower states, in the DFT code, 2 runs (52 atoms): 806 to 2,251 s each on 16 vCPUs (AMD EPYC, Intel Xeon).", "r²SCAN+rVV10 points that relax a cluster, with the search for lower states (first steps chosen on PET-OMat-S v1.0.0, corrected to them), in the DFT code (52 atoms): 681 s on 16 vCPUs (AMD EPYC).", "PBEsol points that relax a cluster, with the search for lower states, in the DFT code, 2 runs (52 atoms): 634 to 654 s each on 16 vCPUs (AMD EPYC, Intel Xeon).", "rev-vdW-DF2 points that relax a cluster, with the search for lower states, in the DFT code, 2 runs (52 atoms): 684 to 702 s each on 16 vCPUs (AMD EPYC, Intel Xeon).", "HSE06+D3(BJ) single point of a cluster on its slab, with the search for lower states, in the DFT code, 2 runs (52 atoms): 101 to 226 s each on one H100.", "r²SCAN+rVV10 single points of a cluster lifted off its slab, with the search for lower states, in the DFT code, 2 runs (4 atoms): 363 to 430 s each on 8 vCPUs (Intel Xeon)."]}